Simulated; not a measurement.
{"formula": "RbCa2IO6", "space_group": "Pnnm", "property": "orbital make-up of the electronic states", "method": {"name": "r²SCAN, with Löwdin's projections of the states", "program": "our DFT code", "known_error": "In our tests on 61 crystals, our DFT code and VASP agreed within 0.05 eV on a centre and 1 point on a share nine times in ten, but another choice of orbitals often changes a share by 10 to 60% of itself, and typically moves a centre by 0.1 eV, or by 0.3 for an early metal's d and 0.7 for a metal's p."}, "notes": ["Our DFT code projects the states on free atoms' orbitals, made orthogonal by Löwdin's method, and our own script averages over energy, so counts and shares are approximate.", "A shell's centre is the mean energy of the middle 80% of its filled states, over all its element's atoms, and its marks are the means around their 10% and 90% points. Its count includes its share of the bonds, so a formally empty shell has one too.", "What a shell has below the lowest energy that is counted, as in the 2s bands of N, O and F, is left out, so its count can be short.", "Energies are from the valence-band top, and states are counted down to −12 eV, or −17 for Rb 4p. A shell may have gaps between its marks, so its centre is a mean and needn't be a level. Weight in a distant band can pull a mark far out, and the centre too.", "The shares of the highest filled and the lowest empty state are means over any states that are degenerate with them. Those within 0.3 eV can differ, since a flatter band nearby can outweigh that state.", "The empty d shell of Ca is projected on for the shares, and not for the counts.", "The d shell of Ca is wide enough to take in part of the neighbours' states, so its weight in the filled states can be too high.", "These states are calculated without spin–orbit coupling, which would split I 5p and Rb 4p.", "The remaining notes are on the crystal's structure and ground state.", "The gap in r²SCAN is typically 20 to 30% too narrow, by our tests."], "caution": "Some of these results are doubtful; see the notes after them.", "values": {"filled_shells": {"Rb 4p": {"electrons_per_atom": 5.9, "centre_eV": -8.96, "lower_mark_eV": -9.2, "upper_mark_eV": -8.3}, "I 5p": {"electrons_per_atom": 1.4, "centre_eV": -5.6, "lower_mark_eV": -5.8, "upper_mark_eV": -5.4}, "O 2p": {"electrons_per_atom": 5.1, "centre_eV": -1.93, "lower_mark_eV": -5.1, "upper_mark_eV": -0.4}}, "shares_within_0.3_eV_of_the_valence_band_top_percent": {"O 2p": 97, "Ca 3d": 2, "the rest": 1}, "shares_within_0.3_eV_of_the_conduction_band_bottom_percent": {"O 2p": 44, "Ca 3d": 3, "the rest": 52}, "shares_of_the_highest_filled_state_percent": {"O 2p": 97, "Ca 3d": 2, "the rest": 1}, "shares_of_the_lowest_empty_state_percent": {"O 2p": 39, "Ca 3d": 2, "the rest": 59}}, "structure": {"cell": {"a": 5.677, "b": 6.231, "c": 8.474}, "sites": [["Rb", "2a", 0, 0, 0], ["Ca", "4f", 0, 0.5, 0.2167], ["I", "2b", 0, 0, 0.5], ["O", "4g", 0.212, 0.3581, 0], ["O", "8h", 0.1254, 0.1836, 0.3417]], "relaxed_in": "r²SCAN", "starting_structure": "a guess, made by putting other elements into another crystal's structure, and relaxing or resizing it with learned potentials"}, "ground_state": {"method": "r²SCAN", "program": "our DFT code", "energy_above_hull_meV_per_atom": 0, "magnetic_order": "none"}, "notes_on_the_results": {"notes": ["The highest energy at which Rb 4p holds most of the states is −8.51 eV, and the next band begins 2.60 eV above that.", "The rest of the states lies in shells that aren't named, such as most elements' outer s, or in no orbital, as between the atoms. At the conduction-band bottom it is so large that the named shells are a poor description. Most metals' empty p shells aren't projected on, so their neighbours' counts and shares take in part of that weight."]}, "run_times": {"this_property": ["Our DFT code, r²SCAN single point with density of states, 2 runs (20 atoms, 60 k-points, 630-point k-mesh for the density of states): 17 to 56 s each on 16 vCPUs.", "Of these, the runs added for the analysis of the shells (methods run: r²SCAN) used 4.5 vCPU-minutes.", "Of these, the runs added for the analysis of the band edges (methods run: r²SCAN) used 15 vCPU-minutes.", "A calculation may also rest on runs that weren't added for it."]}}